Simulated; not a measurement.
{"property": "migration barrier, by several methods", "host": "C", "host_structure": "diamond-cubic", "defect": "interstitial Fe", "charge": 1, "unpaired_electrons": 1, "definition": "The highest point of the lowest path that was found on which the guest can travel without end in at least one direction, counted from the defect's lowest form (a form is a relaxed local minimum), at a fixed charge and spin. As for diffusion in equilibrium, the path needn't pass through that form, though a guest that starts there has to get out of it first. The guest may take a host atom's site while that atom stays beside it (within 3.3 Å for the lowest form, unless the path has a lower one, and about 4.7 Å on the way, or 0.3 Å more in the larger cell). It leaves out the energy to form the defect, and any trapping at others. That path is r²SCAN's, for travel in all three dimensions. A rough first look in r²SCAN tried the charges +3, +2, +1 and 0, and set aside +3, for which it had no lowest form that held its carriers. This one was taken as the lowest of the rest over part of the gap. It needn't be the stable one at a given Fermi level.", "in_every_method": "The structures are r²SCAN's, in fixed supercells on the host's r²SCAN lattice, and the other methods' values are at those. A method shares the doubts of those that it builds on. There is no zero-point, thermal or spin–orbit term, and the two functionals have no added dispersion term. The number of unpaired electrons is held. A charged cell has a uniform background, and no correction, which would nearly cancel in a barrier.", "check_against_measurements": "The measured barriers were of guests and vacancies, mostly in silicon, all under 2.1 eV, and none of a halogen. RPA+ and CCSD(T) came no nearer than r²SCAN. The search can miss a lower form or path, which no later method would mend, and a measured barrier can include trapping or be along a harder direction.", "methods": [{"method": "r²SCAN", "program": "dft", "how": "Plane-wave PAW DFT, on the host's r²SCAN lattice, with the supercell fixed and all atoms free. Forms were relaxed from many starts and joined by climbing-image elastic bands, in r²SCAN at 420 eV, in 128 sites with one mean-value k-point. The search then went on from its low forms and hops in 432 sites with the Γ point. In all it took 138 relaxations and 109 bands in r²SCAN. r²SCAN's barrier is from single points on the deciding structures, at 520 eV with one mean-value k-point. Those runs were made earlier, and aren't among the times below.", "known_error": "It missed 20 measured barriers in covalent semiconductors by 0.11 eV on average (at worst 0.75 too low).", "barrier_eV": 1.41}, {"method": "HSE06", "program": "dft", "how": "r²SCAN's value, plus the change from r²SCAN to HSE06 in self-consistent single points, in 128 sites at 520 eV with one mean-value k-point.", "known_error": "It missed 20 measured barriers in covalent semiconductors by 0.14 eV on average (at worst 0.76 too low).", "barrier_eV": 1.13}, {"method": "RPA+ on r²SCAN's orbitals", "program": "dft", "how": "r²SCAN's value, plus the change from r²SCAN to exact exchange with random-phase correlation and a local short-range correction, evaluated once on r²SCAN's orbitals. That is for the whole cell of 128 sites at 500 eV, without the cores' correlation, at the one k-point (½, ½, 0).", "known_error": "It missed 19 measured barriers in covalent semiconductors by 0.11 eV on average (at worst 0.78 too low). Another k-point moved its change by up to 0.24 eV in a test with a small gap, and by 0.03 or less in four others.", "barrier_eV": 1.26, "each_run_with_its_scf": ["24.7 minutes on 32 vCPUs, with 29 GiB", "26.3 minutes on 32 vCPUs, with 30 GiB"]}, {"method": "RPA+ on HSE06's orbitals", "program": "dft", "how": "HSE06's value, plus the change from HSE06 to exact exchange with random-phase correlation and a local short-range correction, evaluated once on HSE06's orbitals. That is for the whole cell of 128 sites at 500 eV, without the cores' correlation, at the one k-point (½, ½, 0).", "known_error": "It missed 20 measured barriers in covalent semiconductors by 0.11 eV on average (at worst 0.77 too low). Other k-points moved its change by up to 0.05 eV in five hops in Si and Ge.", "barrier_eV": 1.24, "each_run_with_its_scf": ["33.6 minutes on 32 vCPUs, with 37 GiB", "28.3 minutes on 32 vCPUs, with 37 GiB"]}, {"method": "CCSD(T) embedded in RPA+", "program": "dft", "how": "The value in RPA+ on HSE06's orbitals, plus the change when coupled cluster with singles, doubles and perturbative triples replaces it for a region around the defect, in the same cell and at the same k-point. It keeps about 8 to 11 virtual natural orbitals for each occupied one, with an MP2 correction for more. The rest of the crystal stays in RPA+.", "known_error": "It missed 20 measured barriers in covalent semiconductors by 0.11 eV on average (at worst 0.73 too low). A larger region or more virtual orbitals moved it by up to 0.03 eV in five simple closed-shell hops.", "why_null": "It wasn't run, since a region of whole shells, with all the nearest neighbours of the atoms that change, would have over about 33 occupied orbitals, the limit that was set for these machines' memory.", "barrier_eV": null}], "structures": {"about": "r²SCAN's places in the smaller cell, in Å, of the atoms near the change, at the minimum and then at the saddle, where like atoms are paired by nearness. The saddle needn't lie beside the minimum, so the arrows needn't show a single hop, and an atom's periodic image may be nearer to the guest than the place that is shown.", "unit_cell_ang": [[3.56, 0.0, 0.0], [0.0, 3.56, 0.0], [0.0, 0.0, 3.56]], "supercell_ang": [[0.0, 7.12, 7.12], [7.12, 0.0, 7.12], [7.12, 7.12, 0.0]], "atoms": ["Fe 0.00 0.00 0.00 → 0.57 -0.43 -0.27", "C 1.08 -0.82 1.09 → 0.75 -0.91 1.23", "C 1.85 -0.07 0.10 → 2.07 0.12 -0.17", "C -1.20 1.06 0.69 → -1.01 0.91 0.77", "C 0.68 1.06 -1.20 → 0.69 1.11 -1.14", "C -0.25 -1.84 -0.24 → -0.29 -1.96 -0.23", "C -1.12 -0.95 -1.11 → -1.13 -0.93 -1.03", "C 0.09 -0.06 1.85 → -0.15 0.04 1.81", "C -0.16 1.92 -0.15 → -0.15 1.87 -0.14", "C -0.15 0.05 -2.02 → -0.14 0.09 -2.01", "C -2.02 0.05 -0.14 → -1.94 0.01 -0.12", "C 2.57 -0.87 -0.96 → 2.67 -0.85 -1.04", "C 1.65 -1.73 -1.88 → 1.65 -1.74 -1.90", "C 0.76 -2.64 -1.02 → 0.74 -2.69 -1.04", "C 0.77 -0.86 -2.81 → 0.77 -0.84 -2.82", "C 1.73 -1.87 1.74 → 1.68 -1.80 1.79", "C 2.61 0.96 0.81 → 2.66 0.98 0.79", "C -0.97 -0.87 2.58 → -1.05 -0.86 2.61", "C 0.81 0.96 2.61 → 0.78 0.94 2.60", "C 0.77 2.72 0.77 → 0.77 2.71 0.77", "C -1.02 -2.64 0.76 → -1.05 -2.68 0.79", "C 1.67 1.83 1.68 → 1.66 1.81 1.65", "C 1.67 1.83 -1.92 → 1.68 1.85 -1.93", "C -2.81 -0.86 0.78 → -2.81 -0.86 0.78", "C -1.89 -1.73 1.66 → -1.91 -1.75 1.67", "C -1.05 2.74 -1.04 → -1.04 2.73 -1.00", "C 2.58 -2.68 0.79 → 2.53 -2.63 0.78", "C -1.92 1.83 1.68 → -1.90 1.81 1.66", "C -1.05 0.93 -2.84 → -1.05 0.94 -2.82", "C -2.84 0.93 -1.04 → -2.81 0.92 -1.00", "C 3.46 -1.77 -0.10 → 3.47 -1.75 -0.11", "C -1.93 1.82 -1.92 → -1.92 1.82 -1.90", "C 1.65 -3.53 -0.11 → 1.64 -3.53 -0.11", "C -1.97 -1.78 -1.96 → -1.94 -1.77 -1.94"]}, "run_times": ["r²SCAN single point, in the DFT code, 2 runs (129 atoms): 13 to 14 s each on 16 vCPUs (AMD EPYC).", "HSE06 single point, in the DFT code, 2 runs (129 atoms): 65 to 66 s each on 16 vCPUs (AMD EPYC).", "RPA+ single point on r²SCAN's orbitals, in the DFT code, 2 runs (129 atoms): 1,486 to 1,582 s each on 32 vCPUs (AMD EPYC).", "RPA+ single point on HSE06's orbitals, in the DFT code, 2 runs (129 atoms): 1,697 to 2,017 s each on 32 vCPUs (AMD EPYC)."]}